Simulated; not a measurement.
{"property": "energy of slip along a plane", "host": "Hf", "host_structure": "hcp", "slip": "slip by 1/3[-1 2 -1 0] on (1 0 -1 0)", "series": ["The slip by 1/3[-1 2 -1 0] on (1 0 -1 0) in hcp crystals", "Slip in hcp Hf"], "definition": "It's the generalised stacking-fault energy: the excess over the perfect crystal, for each unit of area, as the crystal above a plane slips on that below. Its highest value is the unstable fault energy, and isn't a dislocation's Peierls barrier. On the straight path the atoms and the cell relax only along the normal. Its second half mirrors its first. No atom relaxes along the vector, and the plane keeps its smallest cell, so a lower route may exist.", "method": "r²SCAN, with plane waves and PAW, in a leaning periodic cell of 16 atoms with no vacuum, and one slip plane in its 22 Å. The learned potential PET-MAD mapped 121 shifts, up to 1.1 Å to either side of the straight path. It found no route over 4% lower, and r²SCAN's top fell by under 2% when it was shaken and freed sideways. The plane waves faded out smoothly about a cutoff of 330 eV, with Gaussian smearing of 0.2 eV, and energies are taken to zero width. It was relaxed on 14×9×2 k-points, and its energy is on 27×17×4. The DFT code's search for lower electronic states ran on each final structure, and included magnetic ones. PBEsol, RPBE and LDA repeated the highest points as single points on r²SCAN's structures, at 300, 300 and 300 eV. The structures were scaled by 0.989 for PBEsol, 1.012 for RPBE and 0.977 for LDA, which brings the pure host to that functional's own volume. There is no spin–orbit coupling, and no vibration or temperature. Neighbours are listed out to 3.81 Å, or to 1.22 times the nearest one's distance if that is more.", "known_errors": "The energy of slip hasn't been checked against measurements. Cells half as long again moved six curves' tops by 0.3% on average. A search on a wider grid, with about four times the points, found no lower unbroken path for any of 20 curves drawn at random.", "geometry_r2SCAN": {"vector_in_the_printed_cells_ang": [-3.198, 0.0, 0.0], "its_length_ang": 3.198, "gap_between_the_atomic_planes_ang": 1.847}, "straight_path": {"highest_energy_mJ_per_m2": {"r2SCAN": 402, "PBEsol": 353, "RPBE": 375, "LDA": 324}, "agreement": "The methods agree on the sign. They span 78, or 21% of their mean size.", "its_share_of_the_vector": 0.38, "steepest_slope_r2SCAN_GPa": 5.15, "curve_r2SCAN": {"share_of_the_vector": [0.083, 0.167, 0.25, 0.333, 0.38, 0.417, 0.5], "energy_mJ_per_m2": [63.3, 194, 303, 390, 402, 396, 377], "restoring_stress_GPa": [4.17, 4.57, 3.93, 1.62, -0.01, -0.78, 0.0], "expansion_along_the_normal_ang": [0.02, 0.07, 0.13, 0.18, 0.2, 0.21, 0.23], "shortest_distance_across_the_plane_ang": ["Hf–Hf 3.09", "Hf–Hf 3.05", "Hf–Hf 3.03", "Hf–Hf 3.00", "Hf–Hf 2.98", "Hf–Hf 2.97", "Hf–Hf 2.95"]}, "at_the_highest_point_r2SCAN": {"on_the_coarser_mesh_mJ_per_m2": 401, "nearest_inequivalent_atoms": [{"element": "Hf", "height_ang": -4.74, "neighbours_ang": "2 Hf at 3.097, 2 Hf at 3.133, 4 Hf at 3.148, 2 Hf at 3.182, 2 Hf at 3.199"}, {"element": "Hf", "height_ang": -3.74, "neighbours_ang": "2 Hf at 3.043, 4 Hf at 3.148, 2 Hf at 3.199, 2 Hf at 3.215, 2 Hf at 3.252"}, {"element": "Hf", "height_ang": -2.04, "neighbours_ang": "1 Hf at 2.981, 2 Hf at 3.043, 2 Hf at 3.133, 6 Hf at 3.196"}, {"element": "Hf", "height_ang": -0.91, "neighbours_ang": "1 Hf at 2.981, 6 Hf at 3.196, 2 Hf at 3.252, 2 Hf at 3.343, 2 Hf at 3.692"}], "cell_ang": [[3.199, 0.0, 0.0], [0.0, 5.047, 0.0], [-1.215, 0.0, 22.355]], "atoms_ang": ["Hf 0.000 3.785 0.863", "Hf 1.599 1.262 1.799", "Hf 1.599 3.785 3.632", "Hf 0.000 1.262 4.587", "Hf 0.000 3.785 6.383", "Hf 1.599 1.262 7.377", "Hf 1.599 3.785 9.077", "Hf 0.000 1.262 10.208", "Hf 1.983 3.785 12.033", "Hf 0.384 1.262 13.164", "Hf 0.384 3.785 14.864", "Hf 1.983 1.262 15.858", "Hf 1.983 3.785 17.654", "Hf 0.384 1.262 18.609", "Hf 0.384 3.785 20.442", "Hf 1.983 1.262 21.378"]}}, "perfect_crystal_r2SCAN": {"space_group": "P6_3/mmc (194)", "unstrained_cell_to_which_the_indices_refer": {"a_ang": 3.198, "b_ang": 3.198, "c_ang": 5.047, "alpha": 90.0, "beta": 90.0, "gamma": 120.0}, "bulk_modulus_at_fixed_shape_and_sites_GPa": 110, "atoms": [{"element": "Hf", "neighbours_ang": "6 Hf at 3.127, 6 Hf at 3.199"}]}, "run_times": ["r²SCAN relaxation of the perfect crystal, in the DFT code (2 atoms): 20 s on 8 vCPUs (AMD EPYC).", "a search of paths of slip on the learned potential PET-MAD (10 atoms): 21 s on 16 vCPUs (AMD EPYC).", "r²SCAN single points of the perfect crystal, in the DFT code (16 atoms): 155 s on 8 vCPUs (AMD EPYC).", "r²SCAN relaxations and single points along a slip, in the DFT code, 2 runs (16 atoms): 412 to 2,464 s each on 16 vCPUs (AMD EPYC 9755, Intel Xeon 6975P-C).", "r²SCAN relaxations and single points along a slip, in the DFT code, in which at least one calculation stopped for want of memory (16 atoms): 1,398 s on 16 vCPUs (Intel Xeon).", "PBEsol search for the perfect crystal's volume, in the DFT code (2 atoms): 12 s on 8 vCPUs (Intel Xeon).", "PBEsol single points on r²SCAN's structures, in the DFT code (16 atoms): 207 s on 16 vCPUs (AMD EPYC).", "RPBE search for the perfect crystal's volume, in the DFT code (2 atoms): 15 s on 8 vCPUs (Intel Xeon).", "RPBE single points on r²SCAN's structures, in the DFT code (16 atoms): 415 s on 16 vCPUs (Intel Xeon).", "LDA search for the perfect crystal's volume, in the DFT code (2 atoms): 11 s on 8 vCPUs (Intel Xeon).", "LDA single points on r²SCAN's structures, in the DFT code (16 atoms): 287 s on 16 vCPUs (AMD EPYC 9755)."]}